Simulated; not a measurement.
{"formula": "YAs3O9", "space_group": "Cc", "property": "orbital make-up of the electronic states", "method": {"name": "r²SCAN, with Löwdin's projections of the states", "program": "our DFT code", "known_error": "In our tests on 61 crystals, our DFT code and VASP agreed within 0.05 eV on a centre and 1 point on a share nine times in ten, but another choice of orbitals often changes a share by 10 to 60% of itself, and typically moves a centre by 0.1 eV, or by 0.3 for an early metal's d and 0.7 for a metal's p."}, "notes": ["Our DFT code projects the states on free atoms' orbitals, made orthogonal by Löwdin's method, and our own script averages over energy, so counts and shares are approximate.", "A shell's centre is the mean energy of the middle 80% of its filled states, over all its element's atoms, and its marks are the means around their 10% and 90% points. Its count includes its share of the bonds, so a formally empty shell has one too.", "What a shell has below the lowest energy that is counted, as in the 2s bands of N, O and F, is left out, so its count can be short.", "Energies are from the valence-band top, and states are counted down to −12 eV, or −17 for As 4s. A shell may have gaps between its marks, so its centre is a mean and needn't be a level. Weight in a distant band can pull a mark far out, and the centre too.", "The shares of the highest filled and the lowest empty state are means over any states that are degenerate with them. Those within 0.3 eV can differ, since a flatter band nearby can outweigh that state.", "The rest of the states lies in shells that aren't named, such as most elements' outer s, or in no orbital, as between the atoms. At the lowest empty state it is so large that the named shells are a poor description. Most metals' empty p shells aren't projected on, so their neighbours' counts and shares take in part of that weight.", "The d shell of Y is wide enough to take in part of the neighbours' states, so its weight in the filled states can be too high.", "The remaining notes are on the crystal's structure and ground state.", "The gap in r²SCAN is typically 20 to 30% too narrow, by our tests."], "structure": {"cell": {"a": 14.724, "b": 6.96, "c": 10.48, "beta": 128.08}, "sites": [["Y", "4a", 0, 0.2298, 0], ["As", "4a", 0.1464, 0.4187, 0.8317], ["As", "4a", 0.2606, 0.0714, 0.7826], ["As", "4a", 0.3542, 0.3905, 0.6691], ["O", "4a", 0.0558, 0.3177, 0.8525], ["O", "4a", 0.0982, 0.4853, 0.1577], ["O", "4a", 0.1304, 0.0138, 0.6216], ["O", "4a", 0.2212, 0.4001, 0.4761], ["O", "4a", 0.2581, 0.2569, 0.8939], ["O", "4a", 0.3413, 0.1626, 0.7252], ["O", "4a", 0.3435, 0.0946, 0.4151], ["O", "4a", 0.3607, 0.4456, 0.287], ["O", "4a", 0.463, 0.3802, 0.6642]], "relaxed_in": "r²SCAN", "starting_structure": "a guess, made by putting other elements into another crystal's structure, and relaxing or resizing it with learned potentials"}, "values": {"filled_shells": {"Y 4d": {"electrons_per_atom": 1.1, "centre_eV": -2.6, "lower_mark_eV": -5.6, "upper_mark_eV": -0.8}, "As 4s": {"electrons_per_atom": 0.5, "centre_eV": -8.52, "lower_mark_eV": -10.3, "upper_mark_eV": -5.3}, "As 4p": {"electrons_per_atom": 1.2, "centre_eV": -4.59, "lower_mark_eV": -8.2, "upper_mark_eV": -1.8}, "O 2p": {"electrons_per_atom": 4.9, "centre_eV": -2.08, "lower_mark_eV": -6.0, "upper_mark_eV": -0.3}}, "shares_within_0.3_eV_of_the_valence_band_top_percent": {"O 2p": 97, "As 4p": 1, "the rest": 2}, "shares_within_0.3_eV_of_the_conduction_band_bottom_percent": {"As 4s": 34, "O 2p": 27, "As 4p": 3, "Y 4d": 1, "the rest": 36}, "shares_of_the_highest_filled_state_percent": {"O 2p": 98, "the rest": 2}, "shares_of_the_lowest_empty_state_percent": {"As 4s": 32, "O 2p": 24, "As 4p": 2, "the rest": 41}}, "ground_state": {"method": "r²SCAN", "program": "our DFT code", "energy_above_hull_meV_per_atom": 46, "magnetic_order": "none"}, "run_times": {"this_property": ["Our DFT code, r²SCAN single point with density of states (26 atoms, 5×5×5 k-mesh, 10×10×10 k-mesh for the density of states): 3.6 min on 16 vCPUs (AMD EPYC)."]}}